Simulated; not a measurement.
{"formula": "Sr3SbP", "space_group": "Pnma", "property": "orbital make-up of the electronic states", "method": {"name": "r²SCAN+rVV10, with Löwdin's projections of the states", "program": "our DFT code", "known_error": "In our tests on 61 crystals, our DFT code and VASP agreed within 0.05 eV on a centre and 1 point on a share nine times in ten, but another choice of orbitals often changes a share by 10 to 60% of itself, and typically moves a centre by 0.1 eV, or by 0.3 for an early metal's d and 0.7 for a metal's p."}, "notes": ["Our DFT code projects the states on free atoms' orbitals, made orthogonal by Löwdin's method, and our own script averages over energy, so counts and shares are approximate.", "A shell's centre is the mean energy of the middle 80% of its filled states, over all its element's atoms, and its marks are the means around their 10% and 90% points. Its count includes its share of the bonds, so a formally empty shell has one too.", "Energies are from the valence-band top, and states are counted down to −17 eV. A shell may have gaps between its marks, so its centre is a mean and needn't be a level. Weight in a distant band can pull a mark far out, and the centre too.", "The shares of the highest filled and the lowest empty state are means over any states that are degenerate with them. Those within 0.3 eV can differ, since a flatter band nearby can outweigh that state.", "The rest of the states lies in shells that aren't named, such as most elements' outer s, or in no orbital, as between the atoms. At the lowest empty state it is so large that the named shells are a poor description. Most metals' empty p shells aren't projected on, so their neighbours' counts and shares take in part of that weight.", "The empty d shell of Sr is projected on for the shares, and not for the counts.", "The d shell of Sr is wide enough to take in part of the neighbours' states, so its weight in the filled states can be too high.", "These states are calculated without spin–orbit coupling, which would split Sb 5p.", "The remaining notes are on the crystal's structure and ground state.", "The gap in r²SCAN+rVV10 is typically 20 to 30% too narrow, by our tests."], "caution": "The crystal's structure or ground state is in some doubt; see the notes after the results.", "structure": {"cell": {"a": 8.293, "b": 11.159, "c": 7.808}, "sites": [["Sr", "4c", 0.0502, 0.25, 0.117], ["Sr", "8d", 0.1942, 0.0588, 0.6906], ["Sb", "4c", 0.428, 0.25, 0.9783], ["P", "4a", 0, 0, 0]], "relaxed_in": "r²SCAN+rVV10", "starting_structure": "a guess, made by putting other elements into another crystal's structure, and relaxing or resizing it with learned potentials"}, "values": {"filled_shells": {"Sb 5s": {"electrons_per_atom": 1.8, "centre_eV": -7.75, "lower_mark_eV": -7.8, "upper_mark_eV": -7.6}, "Sb 5p": {"electrons_per_atom": 4.9, "centre_eV": -0.84, "lower_mark_eV": -1.8, "upper_mark_eV": -0.3}, "P 3p": {"electrons_per_atom": 5.0, "centre_eV": -0.92, "lower_mark_eV": -1.8, "upper_mark_eV": -0.3}}, "shares_within_0.3_eV_of_the_valence_band_top_percent": {"P 3p": 41, "Sb 5p": 34, "Sr 4d": 22, "the rest": 3}, "shares_within_0.3_eV_of_the_conduction_band_bottom_percent": {"Sr 4d": 61, "Sb 5s": 5, "Sb 5p": 4, "P 3p": 1, "the rest": 29}, "shares_of_the_highest_filled_state_percent": {"P 3p": 44, "Sb 5p": 32, "Sr 4d": 22, "the rest": 2}, "shares_of_the_lowest_empty_state_percent": {"Sr 4d": 31, "Sb 5s": 14, "Sb 5p": 4, "the rest": 50}}, "ground_state": {"method": "r²SCAN+rVV10", "program": "our DFT code", "energy_above_hull_meV_per_atom": 0, "magnetic_order": "none"}, "notes_on_the_results": {"notes": ["The remaining notes are on the crystal's structure and ground state.", "Learned potentials relaxed some other structures of this formula and put them higher, and DFT didn't calculate them, so one may still be lower."]}, "run_times": {"this_property": ["Our DFT code, r²SCAN+rVV10 single point with density of states, 2 runs (20 atoms, 36 k-points, 245-point k-mesh for the density of states): 49 to 55 s each on 16 vCPUs (AMD EPYC).", "Of these, the runs added for the analysis of the shells (methods run: r²SCAN+rVV10) used 13 vCPU-minutes.", "Of these, the runs added for the analysis of the band edges (methods run: r²SCAN+rVV10) used 15 vCPU-minutes.", "A calculation may also rest on runs that weren't added for it."]}}